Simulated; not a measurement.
{"material": "amorphous Al₄₅Si₃₉Sc₁₆ oxide", "family": "silicate, aluminate and oxynitride glasses", "design": {"Al": 45, "Mg": 0, "Sr": 0, "La": 0, "Y": 0, "Sc": 16, "Ta": 0, "Ti": 0, "nitrogen": 0}, "nominal_atomic_percent": {"Al": 16.7, "Si": 14.47, "Sc": 5.94, "O": 62.89}, "method": "One small cell of this glass, which a learned potential quenched from the melt. r²SCAN in the DFT code relaxed the atoms without spin, in a cell whose volume the potential had set, and HSE06 was run on the result. A gap lies between a cell's highest filled and lowest empty levels at Γ, so tail and defect states count. The formation energy is from the elements' crystals and O₂ and N₂ molecules, with no correction. The quench is many orders of magnitude faster than any real melt's, and the glass has no hydrogen or pores, so a deposited film may be denser or lighter. This composition may crystallise or unmix when it is really melted.", "check_against_measurements": "None of these values has been checked against measurements.", "atoms_in_the_cell": {"Al": 13, "O": 49, "Sc": 5, "Si": 11}, "shows_crystalline_order": false, "formation_energy_ev_per_atom": -3.11, "r2scan_gap_ev": 3.869, "hse06_gap_ev": 5.222, "relaxation": {"converged": true, "steps": 8, "energy_change_ev": -0.114, "largest_force_left_ev_per_angstrom": 0.011}, "structure_from_the_learned_potential": {"cubic_cell_side_angstrom": 10.039, "positions_angstrom": {"Al": [[7.203, 8.154, 0.105], [4.638, 8.546, 1.633], [2.307, 7.276, 1.495], [9.618, 0.41, 0.975], [5.19, 2.266, 7.881], [5.244, 1.758, 2.946], [2.145, 2.837, 7.645], [6.331, 5.313, 4.964], [6.847, 9.88, 2.345], [7.419, 6.832, 2.548], [3.023, 5.133, 5.653], [8.582, 0.268, 5.967], [0.182, 5.046, 6.399]], "O": [[0.546, 2.634, 3.735], [4.664, 4.929, 5.131], [6.993, 1.372, 3.224], [6.822, 6.347, 6.245], [8.387, 2.023, 6.2], [6.322, 5.668, 3.252], [0.739, 0.349, 2.325], [9.398, 0.557, 4.438], [0.339, 9.696, 9.681], [7.066, 9.532, 5.631], [5.056, 2.495, 9.58], [3.621, 2.154, 6.807], [7.444, 7.395, 8.5], [9.705, 4.533, 0.069], [5.288, 3.257, 2.101], [5.254, 8.319, 7.223], [2.044, 0.807, 4.84], [2.412, 4.316, 1.577], [5.862, 0.73, 7.607], [7.167, 3.954, 0.337], [9.541, 9.603, 7.185], [8.826, 4.054, 2.488], [8.85, 4.41, 7.323], [2.407, 6.311, 9.965], [1.85, 8.752, 7.705], [3.046, 8.66, 0.689], [4.582, 4.928, 0.479], [0.016, 5.518, 4.704], [6.322, 8.223, 2.485], [4.2, 2.19, 4.227], [0.977, 6.839, 2.619], [7.995, 6.76, 0.852], [5.464, 8.338, 0.035], [0.274, 6.534, 7.409], [8.653, 7.443, 3.613], [2.706, 6.65, 6.491], [8.994, 2.035, 0.867], [1.274, 1.399, 7.906], [5.055, 0.232, 2.111], [2.497, 4.987, 4.003], [4.974, 6.201, 8.333], [3.836, 7.037, 2.39], [6.333, 3.454, 7.363], [1.68, 4.099, 6.47], [4.398, 9.993, 5.54], [2.659, 3.796, 8.955], [7.971, 9.599, 0.988], [0.8, 7.955, 5.187], [7.498, 3.977, 5.077]], "Sc": [[0.925, 4.484, 2.93], [8.912, 5.929, 9.014], [4.251, 5.094, 2.932], [3.8, 7.737, 8.935], [8.482, 2.564, 3.915]], "Si": [[2.953, 4.765, 0.128], [5.714, 9.683, 6.458], [3.519, 1.287, 5.346], [8.683, 3.604, 0.912], [6.138, 6.95, 7.546], [5.583, 3.62, 0.533], [0.094, 7.04, 4.018], [0.794, 1.001, 3.793], [7.729, 3.422, 6.624], [0.717, 9.963, 8.16], [1.382, 7.546, 6.673]]}}, "structure_relaxed_by_dft": {"cubic_cell_side_angstrom": 10.039, "positions_angstrom": {"Al": [[7.18, 8.166, 0.146], [4.635, 8.524, 1.645], [2.328, 7.259, 1.522], [9.64, 0.408, 0.982], [5.209, 2.258, 7.891], [5.24, 1.733, 2.962], [2.142, 2.835, 7.648], [6.325, 5.352, 4.973], [6.859, 9.857, 2.381], [7.451, 6.784, 2.532], [3.015, 5.148, 5.648], [8.548, 0.274, 5.945], [0.177, 5.054, 6.415]], "O": [[0.525, 2.623, 3.716], [4.661, 4.948, 5.142], [7.001, 1.37, 3.234], [6.827, 6.37, 6.261], [8.356, 2.03, 6.18], [6.321, 5.665, 3.255], [0.763, 0.319, 2.341], [9.376, 0.559, 4.422], [0.324, 9.666, 9.67], [7.048, 9.513, 5.577], [5.063, 2.446, 9.595], [3.622, 2.147, 6.814], [7.426, 7.42, 8.526], [9.666, 4.558, 0.046], [5.3, 3.225, 2.103], [5.257, 8.337, 7.216], [2.02, 0.818, 4.858], [2.415, 4.32, 1.564], [5.91, 0.749, 7.556], [7.17, 3.918, 0.338], [9.482, 9.616, 7.189], [8.815, 4.091, 2.485], [8.844, 4.404, 7.317], [2.464, 6.319, 9.974], [1.822, 8.785, 7.668], [3.04, 8.653, 0.726], [4.609, 4.894, 0.483], [0.043, 5.517, 4.717], [6.365, 8.18, 2.398], [4.173, 2.197, 4.221], [0.989, 6.805, 2.624], [8.037, 6.755, 0.827], [5.438, 8.352, 0.029], [0.264, 6.558, 7.403], [8.669, 7.428, 3.596], [2.684, 6.671, 6.454], [9.079, 2.058, 0.884], [1.228, 1.422, 7.919], [5.067, 0.188, 2.169], [2.514, 4.932, 4.002], [4.96, 6.23, 8.334], [3.855, 7.006, 2.41], [6.328, 3.478, 7.387], [1.682, 4.108, 6.481], [4.396, 9.995, 5.514], [2.689, 3.799, 8.949], [7.989, 9.612, 1.015], [0.782, 7.976, 5.167], [7.477, 4.001, 5.082]], "Sc": [[0.963, 4.453, 2.923], [8.898, 5.973, 9.043], [4.251, 5.07, 2.942], [3.804, 7.77, 8.949], [8.466, 2.59, 3.917]], "Si": [[2.987, 4.77, 0.119], [5.71, 9.686, 6.429], [3.505, 1.285, 5.34], [8.686, 3.606, 0.923], [6.14, 6.982, 7.558], [5.589, 3.579, 0.539], [0.103, 7.026, 4.012], [0.776, 0.999, 3.797], [7.707, 3.436, 6.62], [0.677, 9.972, 8.147], [1.369, 7.57, 6.652]]}}, "run_times": ["a learned potential's quench at 7 K/ps in LAMMPS, 4 melts to a run, 4 runs (399 to 404 atoms): 2,796 to 4,871 s each on 4 vCPUs (AMD EPYC).", "a learned potential's quench of 6 small cells in LAMMPS (78 atoms): 263 s on 4 vCPUs (Intel Xeon).", "r²SCAN relaxation, 6 runs (78 to 81 atoms): 25 to 61 s each on 16 vCPUs (AMD EPYC, Intel Xeon).", "r²SCAN single point, 6 runs (78 to 81 atoms): 5 to 10 s each on 16 vCPUs (AMD EPYC, Intel Xeon).", "HSE06 single point, 6 runs (78 to 81 atoms): 9 to 21 s each on 16 vCPUs (AMD EPYC, Intel Xeon)."]}